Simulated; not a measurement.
{"material": "P4/mmm K₂PdCl₄(111) on P3₁21 Se(10-10)", "family": "junctions of semiconductors and insulators", "design": {"substrate": "Se", "film": "K2PdCl4", "fit": 1}, "method": "One abrupt interface between two stoichiometric slabs in vacuum, at 0 K, with the film strained to the substrate. Indices are on the axes of each space group's standard setting. Each crystal was relaxed beforehand in r²SCAN+rVV10 in VASP. The learned potential PET-MAD ranked its faces and endings, and with D3 chose the arrangement, and but for magnetic metals and some other magnets set the film's thinning and inner displacements and each slab's far face, which DFT holds as they are. r²SCAN+rVV10 in our DFT code (PAW, 480 eV, dipole correction) relaxed up to 6 Å on each side of the interface, and the same atoms of each slab alone, for up to three pairs of endings. The values are those of the pair with the highest work of separation less the cost of its two cuts, which is the potential's less what the bare slabs gain in DFT. Band edges are those of the unstrained bulk crystals in HSE06, plus any spin–orbit shift from r²SCAN in VASP, lined up by the atoms' potentials in each slab's middle, and followed to the interface along any field there.", "check_against_measurements": {"summary": "The valence offsets were compared with published measurements on 103 pairs, whatever face was measured, and the conduction offsets on 40, many of them derived from measured gaps. They were 0.91 and 0.93 eV off (root mean square). Half of the valence offsets were within 0.38 eV, but 19 missed by over 1 eV, and the worst by 3.9 eV. Sorted afterwards, those with a face that is said to be made neutral by a partly filled plane, or with a warning of a field, did no better than predicting no change, and those with a gap of over 6 eV were about 1.2 eV off. The work and the dipole are unchecked. About a fifth of the library was added after this comparison: most of its magnets, ordered alloys and semimetals, every crystal of over 24 atoms, and those with Pr, Nd or a noble gas.", "properties": {"valence offset": {"bar": "missed, with a mean error in a change of 0.92 eV, against a bar of 0.35 and 1.76 for predicting no change", "least_change_taken_as_resolved": "0.95 eV"}, "conduction offset": {"bar": "missed, with a mean error in a change of 0.70 eV, against a bar of 0.35 and 1.42 for predicting no change", "least_change_taken_as_resolved": "0.95 eV"}}}, "warnings": ["Nothing tests how far the two crystals would react in time, or whether this interface could be grown. Other faces, endings or oxygen contents can give very different values."], "caution": "Some of these results are doubtful; see the notes after them.", "substrate": {"formula": "Se", "space_group": "P3_121", "lattice_lengths_A": [4.312, 4.312, 5.031], "face": "(10-10)", "cells_in_the_ending": 1, "outer_planes_before_relaxing": "Se, Se at 0.9 Å, Se at 1.7 Å", "hse06_gap_eV": 1.57, "r2scan_rvv10_gap_without_spin_orbit_coupling_eV": 1.09, "spin_orbit_coupling_included": true, "bare_ionisation_energy_eV": 5.42, "bare_electron_affinity_eV": 3.84}, "film": {"formula": "K2PdCl4", "space_group": "P4/mmm", "lattice_lengths_A": [7.004, 7.004, 4.011], "face": "(111)", "cells_in_the_ending": 1, "outer_planes_before_relaxing": "Cl, K₂PdCl₂ at 1.5 Å, Cl₂ at 3.0 Å (the cut goes through a plane of Cl₂, and leaves it partly filled, with Cl)", "on_the_relaxed_bare_face": "each element's outermost atom lies at a depth of 0.0 Å for Cl, 1.3 Å for Pd and 1.4 Å for K", "note": "The lattice lengths are the unstrained crystal's, and the bare levels the strained film's.", "hse06_gap_eV": 3.05, "r2scan_rvv10_gap_without_spin_orbit_coupling_eV": 1.65, "spin_orbit_coupling_included": true, "bare_ionisation_energy_eV": 7.13, "bare_electron_affinity_eV": 4.08}, "fit": "2 cells of K₂PdCl₄(111) on 6 of Se(10-10), with [1-10] along [0001], in 130.2 Å² and 192 atoms; the film is strained by +1.6% and +1.5% in the plane and −1.2% along its normal", "values": {"valence_offset_eV": -1.7, "conduction_offset_eV": -0.22, "work_of_separation_J_per_m2": 0.17, "shortest_distance_across_A": 3.24, "interface_dipole_eV": 0.01, "alignment": "staggered (type II), with the lower conduction edge in K₂PdCl₄ and the higher valence edge in Se"}, "standard_errors": {}, "definitions": {"valence_offset_eV": "The film's valence edge less the substrate's.", "conduction_offset_eV": "The film's conduction edge less the substrate's.", "work_of_separation_J_per_m2": "The energy to part the interface into two relaxed slabs, with the film still strained.", "shortest_distance_across_A": "The shortest distance between an atom of the substrate and one of the film.", "interface_dipole_eV": "How far joining raises the film's levels against the substrate's, from where a common vacuum level puts them."}, "search": ["the learned potential PET-MAD, with D3's dispersion, relaxed 32 placings, and has a work of separation of 0.20 J/m² for this one", "Se ends, before relaxing and in one cell of its face, in Se, Se at 0.9 Å, Se at 1.7 Å", "K₂PdCl₄ ends, before relaxing and in one cell of its face, in Cl, K₂PdCl₂ at 1.5 Å, Cl₂ at 3.0 Å (the cut goes through a plane of Cl₂, and leaves it partly filled, with Cl)"], "other_endings": [], "bonding": "shortest distance across 3.24 Å (Cl–Se, the film's atom first); contacts within 1.17 times their covalent radii and 0.7 Å of both atoms' shortest: K–Se 3.1 per nm² at 3.65–3.72 Å", "structure": {"cell_A": [[0.0, 10.062, 0.0], [-12.936, 0.0, 0.0], [0.0, 0.0, 56.0]], "symbols": "Se Se Se Se Se Se Se Se Se Se Se Se Se Se Se Se Se Se Se Se Se Se Se Se Se Se Se Se Se Se Se Se Se Se Se Se Se Se Se Se Se Se Se Se Se Se Se Se Se Se Se Se Se Se Se Se Se Se Se Se Se Se Se Se Se Se Se Se Se Se Se Se Se Se Se Se Se Se Se Se Se Se Se Se Se Se Se Se Se Se Se Se Se Se Se Se Se Se Se Se Se Se Se Se Se Se Se Se Cl K K Pd Cl Cl Cl Cl K K Pd Cl Cl Cl Cl K K Pd Cl Cl Cl Cl K K Pd Cl Cl Cl Cl K K Pd Cl Cl Cl Cl K K Pd Cl Cl Cl Cl K K Pd Cl Cl Cl Cl K K Pd Cl Cl Cl Cl K K Pd Cl Cl Cl Cl K K Pd Cl Cl Cl Cl K K Pd Cl Cl Cl Cl K K Pd Cl Cl Cl", "substrate_atoms": 108, "positions_from_the_learned_potential_A": [[-6.02, 9.96, 7.59], [-7.44, 1.6, 8.37], [-6.0, 3.26, 9.28], [-8.17, 10.05, 11.47], [-5.29, 1.68, 12.31], [-8.13, 3.35, 13.16], [-5.98, 0.0, 15.19], [-7.45, 1.68, 16.05], [-5.98, 3.35, 16.9], [-8.13, 0.0, 18.93], [-5.29, 1.68, 19.78], [-8.13, 3.35, 20.63], [-5.98, 0.0, 22.66], [-7.44, 1.68, 23.51], [-6.01, 3.37, 24.36], [-8.23, 0.14, 26.62], [-5.32, 1.75, 27.29], [-8.2, 3.55, 28.32], [-6.02, 4.93, 7.59], [-7.44, 6.63, 8.37], [-6.0, 8.29, 9.28], [-8.17, 5.02, 11.47], [-5.29, 6.71, 12.31], [-8.13, 8.39, 13.16], [-5.98, 5.03, 15.19], [-7.45, 6.71, 16.05], [-5.98, 8.39, 16.9], [-8.13, 5.03, 18.93], [-5.29, 6.71, 19.78], [-8.13, 8.39, 20.63], [-5.98, 5.03, 22.66], [-7.46, 6.7, 23.5], [-6.04, 8.39, 24.36], [-8.16, 5.18, 26.6], [-5.29, 6.81, 27.56], [-8.31, 8.56, 28.33], [-1.71, 9.96, 7.59], [-3.13, 1.6, 8.37], [-1.69, 3.26, 9.28], [-3.86, 10.05, 11.47], [-0.98, 1.68, 12.31], [-3.82, 3.35, 13.16], [-1.66, 0.0, 15.19], [-3.14, 1.68, 16.05], [-1.66, 3.35, 16.9], [-3.82, 0.0, 18.93], [-0.98, 1.68, 19.78], [-3.82, 3.35, 20.63], [-1.66, 0.0, 22.66], [-3.13, 1.68, 23.5], [-1.69, 3.37, 24.37], [-3.93, 0.06, 26.43], [-1.04, 1.62, 27.27], [-3.82, 3.39, 28.13], [-1.71, 4.93, 7.59], [-3.13, 6.63, 8.37], [-1.69, 8.29, 9.28], [-3.86, 5.02, 11.47], [-0.98, 6.71, 12.31], [-3.82, 8.39, 13.16], [-1.66, 5.03, 15.19], [-3.14, 6.71, 16.05], [-1.66, 8.39, 16.9], [-3.82, 5.03, 18.93], [-0.98, 6.71, 19.78], [-3.82, 8.39, 20.63], [-1.66, 5.03, 22.66], [-3.12, 6.72, 23.52], [-1.67, 8.4, 24.37], [-3.94, 5.14, 26.54], [-1.04, 6.73, 27.28], [-3.77, 8.5, 28.18], [-10.33, 9.96, 7.59], [-11.75, 1.6, 8.37], [-10.32, 3.26, 9.28], [-12.48, 10.05, 11.47], [-9.61, 1.68, 12.31], [-12.44, 3.35, 13.16], [-10.29, 0.0, 15.19], [-11.76, 1.68, 16.05], [-10.29, 3.35, 16.9], [-12.44, 0.0, 18.93], [-9.61, 1.68, 19.78], [-12.44, 3.35, 20.63], [-10.29, 0.0, 22.66], [-11.72, 1.68, 23.55], [-10.27, 3.37, 24.37], [-12.39, 10.06, 26.54], [-9.62, 1.84, 27.54], [-12.82, 3.39, 28.26], [-10.33, 4.93, 7.59], [-11.75, 6.63, 8.37], [-10.32, 8.29, 9.28], [-12.48, 5.02, 11.47], [-9.61, 6.71, 12.31], [-12.44, 8.39, 13.16], [-10.29, 5.03, 15.19], [-11.76, 6.71, 16.05], [-10.29, 8.39, 16.9], [-12.44, 5.03, 18.93], [-9.61, 6.71, 19.78], [-12.44, 8.39, 20.63], [-10.29, 5.03, 22.66], [-11.72, 6.71, 23.55], [-10.26, 8.4, 24.37], [-12.5, 5.03, 26.55], [-9.65, 6.82, 27.47], [-12.58, 8.39, 28.21], [-10.13, 0.55, 48.41], [-11.44, 2.94, 47.01], [-11.45, 8.22, 47.01], [-8.25, 0.56, 47.06], [-1.76, 3.27, 47.08], [-1.76, 7.91, 47.07], [-6.3, 0.55, 45.77], [-12.66, 0.55, 45.34], [-1.1, 3.09, 43.97], [-1.1, 8.08, 43.97], [-10.81, 0.55, 43.94], [-4.33, 3.27, 43.96], [-4.34, 7.91, 43.94], [-8.95, 0.56, 42.55], [-2.28, 0.56, 42.28], [-3.67, 3.07, 40.87], [-3.66, 8.11, 40.87], [-0.43, 0.56, 40.87], [-0.41, 8.31, 40.88], [-0.45, 2.87, 40.86], [-11.52, 0.56, 39.47], [-4.85, 0.56, 39.2], [-12.7, 8.1, 37.79], [-12.69, 3.08, 37.79], [-2.99, 0.56, 37.79], [-2.98, 8.31, 37.8], [-3.01, 2.87, 37.78], [-1.14, 0.56, 36.39], [-7.41, 0.56, 36.12], [-2.35, 8.09, 34.68], [-2.33, 3.09, 34.67], [-5.57, 0.56, 34.7], [-12.03, 3.28, 34.71], [-12.05, 7.92, 34.72], [-3.73, 0.57, 33.27], [-10.1, 0.57, 33.03], [-4.96, 8.21, 31.6], [-11.38, 8.13, 31.71], [-1.63, 5.64, 31.57], [-1.63, 3.31, 31.54], [-1.71, 7.95, 31.56], [-6.37, 0.53, 30.3], [-3.66, 5.58, 48.41], [-4.98, 7.97, 47.01], [-4.98, 3.19, 47.01], [-1.78, 5.59, 47.06], [-8.22, 8.3, 47.08], [-8.23, 2.88, 47.07], [-12.77, 5.59, 45.77], [-6.2, 5.59, 45.34], [-7.57, 8.12, 43.97], [-7.57, 3.05, 43.97], [-4.34, 5.59, 43.94], [-10.79, 8.3, 43.96], [-10.8, 2.88, 43.94], [-2.49, 5.59, 42.55], [-8.75, 5.59, 42.28], [-10.14, 8.1, 40.87], [-10.13, 3.08, 40.87], [-6.9, 5.59, 40.87], [-6.88, 3.27, 40.88], [-6.92, 7.91, 40.86], [-5.05, 5.59, 39.47], [-11.31, 5.59, 39.2], [-6.23, 3.07, 37.79], [-6.23, 8.11, 37.79], [-9.46, 5.59, 37.79], [-9.44, 3.27, 37.8], [-9.48, 7.91, 37.78], [-7.61, 5.59, 36.39], [-0.94, 5.59, 36.12], [-8.82, 3.08, 34.74], [-8.8, 8.12, 34.76], [-12.02, 5.6, 34.72], [-5.56, 8.31, 34.7], [-5.57, 2.89, 34.68], [-10.16, 5.61, 33.34], [-3.61, 5.59, 32.8], [-11.34, 3.17, 31.65], [-4.96, 2.98, 31.58], [-8.19, 0.53, 31.7], [-8.18, 8.27, 31.72], [-8.18, 2.86, 31.68], [-12.55, 5.71, 30.44]], "relaxed_positions_A": [[-6.02, 9.96, 7.59], [-7.44, 1.6, 8.37], [-6.0, 3.26, 9.28], [-8.17, 10.05, 11.47], [-5.29, 1.68, 12.31], [-8.13, 3.35, 13.16], [-5.98, 0.0, 15.19], [-7.45, 1.68, 16.05], [-5.98, 3.35, 16.9], [-8.13, 0.0, 18.93], [-5.29, 1.68, 19.78], [-8.13, 3.35, 20.63], [-5.98, 0.0, 22.66], [-7.45, 1.68, 23.52], [-6.0, 3.37, 24.37], [-8.22, 0.12, 26.57], [-5.32, 1.73, 27.29], [-8.18, 3.52, 28.27], [-6.02, 4.93, 7.59], [-7.44, 6.63, 8.37], [-6.0, 8.29, 9.28], [-8.17, 5.02, 11.47], [-5.29, 6.71, 12.31], [-8.13, 8.39, 13.16], [-5.98, 5.03, 15.19], [-7.45, 6.71, 16.05], [-5.98, 8.39, 16.9], [-8.13, 5.03, 18.93], [-5.29, 6.71, 19.78], [-8.13, 8.39, 20.63], [-5.98, 5.03, 22.66], [-7.47, 6.7, 23.5], [-6.04, 8.39, 24.37], [-8.15, 5.14, 26.55], [-5.29, 6.81, 27.5], [-8.3, 8.53, 28.28], [-1.71, 9.96, 7.59], [-3.13, 1.6, 8.37], [-1.69, 3.26, 9.28], [-3.86, 10.05, 11.47], [-0.98, 1.68, 12.31], [-3.82, 3.35, 13.16], [-1.66, 0.0, 15.19], [-3.14, 1.68, 16.05], [-1.66, 3.35, 16.9], [-3.82, 0.0, 18.93], [-0.98, 1.68, 19.78], [-3.82, 3.35, 20.63], [-1.66, 0.0, 22.66], [-3.15, 1.68, 23.51], [-1.7, 3.37, 24.38], [-3.91, 0.05, 26.39], [-1.04, 1.62, 27.21], [-3.81, 3.4, 28.1], [-1.71, 4.93, 7.59], [-3.13, 6.63, 8.37], [-1.69, 8.29, 9.28], [-3.86, 5.02, 11.47], [-0.98, 6.71, 12.31], [-3.82, 8.39, 13.16], [-1.66, 5.03, 15.19], [-3.14, 6.71, 16.05], [-1.66, 8.39, 16.9], [-3.82, 5.03, 18.93], [-0.98, 6.71, 19.78], [-3.82, 8.39, 20.63], [-1.66, 5.03, 22.66], [-3.13, 6.71, 23.52], [-1.67, 8.4, 24.37], [-3.92, 5.13, 26.48], [-1.05, 6.71, 27.24], [-3.75, 8.5, 28.14], [-10.33, 9.96, 7.59], [-11.75, 1.6, 8.37], [-10.32, 3.26, 9.28], [-12.48, 10.05, 11.47], [-9.61, 1.68, 12.31], [-12.44, 3.35, 13.16], [-10.29, 0.0, 15.19], [-11.76, 1.68, 16.05], [-10.29, 3.35, 16.9], [-12.44, 0.0, 18.93], [-9.61, 1.68, 19.78], [-12.44, 3.35, 20.63], [-10.29, 0.0, 22.66], [-11.74, 1.68, 23.55], [-10.27, 3.37, 24.37], [-12.4, 10.03, 26.48], [-9.63, 1.82, 27.48], [-12.79, 3.37, 28.21], [-10.33, 4.93, 7.59], [-11.75, 6.63, 8.37], [-10.32, 8.29, 9.28], [-12.48, 5.02, 11.47], [-9.61, 6.71, 12.31], [-12.44, 8.39, 13.16], [-10.29, 5.03, 15.19], [-11.76, 6.71, 16.05], [-10.29, 8.39, 16.9], [-12.44, 5.03, 18.93], [-9.61, 6.71, 19.78], [-12.44, 8.39, 20.63], [-10.29, 5.03, 22.66], [-11.74, 6.71, 23.56], [-10.26, 8.39, 24.37], [-12.49, 5.01, 26.51], [-9.65, 6.8, 27.41], [-12.59, 8.39, 28.18], [-10.14, 0.56, 48.4], [-11.45, 2.95, 46.99], [-11.46, 8.23, 46.99], [-8.26, 0.56, 47.04], [-1.77, 3.27, 47.06], [-1.77, 7.92, 47.06], [-6.31, 0.56, 45.75], [-12.68, 0.56, 45.32], [-1.11, 3.1, 43.95], [-1.11, 8.09, 43.95], [-10.82, 0.56, 43.93], [-4.34, 3.27, 43.94], [-4.35, 7.92, 43.92], [-8.96, 0.56, 42.53], [-2.29, 0.57, 42.26], [-3.68, 3.08, 40.85], [-3.68, 8.11, 40.85], [-0.44, 0.57, 40.85], [-0.42, 8.31, 40.87], [-0.46, 2.88, 40.84], [-11.53, 0.56, 39.45], [-4.86, 0.57, 39.18], [-12.71, 8.11, 37.77], [-12.71, 3.08, 37.78], [-3.0, 0.57, 37.77], [-2.99, 8.31, 37.79], [-3.02, 2.88, 37.76], [-1.15, 0.56, 36.37], [-7.42, 0.57, 36.1], [-2.35, 8.09, 34.66], [-2.33, 3.11, 34.64], [-5.58, 0.57, 34.69], [-12.03, 3.29, 34.7], [-12.05, 7.92, 34.71], [-3.74, 0.57, 33.27], [-10.08, 0.58, 33.06], [-4.95, 8.2, 31.57], [-11.36, 8.15, 31.67], [-1.62, 5.64, 31.59], [-1.62, 3.31, 31.55], [-1.7, 7.95, 31.56], [-6.37, 0.54, 30.3], [-3.67, 5.59, 48.4], [-4.99, 7.98, 46.99], [-4.99, 3.2, 46.99], [-1.79, 5.6, 47.04], [-8.23, 8.3, 47.06], [-8.24, 2.89, 47.06], [-12.78, 5.59, 45.75], [-6.21, 5.59, 45.32], [-7.58, 8.13, 43.95], [-7.58, 3.06, 43.95], [-4.35, 5.59, 43.93], [-10.8, 8.31, 43.94], [-10.81, 2.88, 43.92], [-2.5, 5.59, 42.53], [-8.76, 5.6, 42.26], [-10.15, 8.11, 40.85], [-10.14, 3.08, 40.85], [-6.91, 5.6, 40.85], [-6.89, 3.28, 40.87], [-6.93, 7.91, 40.84], [-5.06, 5.59, 39.45], [-11.32, 5.6, 39.18], [-6.24, 3.08, 37.77], [-6.24, 8.11, 37.78], [-9.47, 5.6, 37.77], [-9.45, 3.28, 37.79], [-9.49, 7.91, 37.76], [-7.62, 5.59, 36.37], [-0.95, 5.6, 36.1], [-8.81, 3.08, 34.72], [-8.81, 8.13, 34.73], [-12.03, 5.6, 34.72], [-5.57, 8.31, 34.69], [-5.57, 2.89, 34.68], [-10.16, 5.61, 33.35], [-3.61, 5.59, 32.81], [-11.32, 3.18, 31.63], [-4.94, 2.98, 31.55], [-8.17, 0.54, 31.72], [-8.16, 8.28, 31.72], [-8.15, 2.86, 31.69], [-12.55, 5.71, 30.44]], "largest_force_eV_per_A": 0.037}, "notes_on_the_results": {"warnings": ["K₂PdCl₄'s bare levels, and so the dipole, are those of its partly filled plane, and may be far from a real surface's. So may the line-up, where the crystals hardly bond."]}, "run_times": ["structure search with the learned potential PET-MAD and D3 (192 atoms): 221 s on 16 vCPUs (AMD EPYC).", "r²SCAN+rVV10 potentials and edges of a bulk crystal in our DFT code, 2 runs (3 to 7 atoms): 6 to 14 s each on 16 vCPUs (Intel Xeon).", "HSE06 band edges of a bulk crystal in our DFT code, 2 runs (3 to 7 atoms): 6 to 12 s each on 16 vCPUs (AMD EPYC).", "r²SCAN+rVV10 relaxation of a slab in our DFT code, 3 runs (84 to 192 atoms): 71 to 528 s each on 16 vCPUs (AMD EPYC).", "r²SCAN+rVV10 single point of a slab in our DFT code, 3 runs (84 to 192 atoms): 47 to 307 s each on 16 vCPUs (AMD EPYC)."]}